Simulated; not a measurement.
{"formula": "Co3Ta2Se8", "space_group": "Pbam", "property": "orbital make-up of the electronic states", "method": {"name": "r²SCAN, with Löwdin's projections of the states", "program": "our DFT code", "known_error": "In our tests on 61 crystals, our DFT code and VASP agreed within 0.05 eV on a centre and 1 point on a share nine times in ten, but another choice of orbitals often changes a share by 10 to 60% of itself, and typically moves a centre by 0.1 eV, or by 0.3 for an early metal's d and 0.7 for a metal's p."}, "notes": ["Our DFT code projects the states on free atoms' orbitals, made orthogonal by Löwdin's method, and our own script averages over energy, so counts and shares are approximate.", "A shell's centre is the mean energy of the middle 80% of its filled states, over all its element's atoms, and its marks are the means around their 10% and 90% points. Its count includes its share of the bonds, so a formally empty shell has one too.", "Energies are from the Fermi level, and states are counted down to −12 eV, or −17 for Ta 5d and Se 4p. A shell may have gaps between its marks, so its centre is a mean and needn't be a level. Weight in a distant band can pull a mark far out, and the centre too.", "Densities of states are of both spins, and are converged to about 5%, except beside narrow peaks and in dips. Those at the Fermi level are averaged over about 0.1 eV, so beside a steep edge they take in its tail.", "The rest of the states lies in shells that aren't named, such as most elements' outer s, or in no orbital, as between the atoms. Most metals' empty p shells aren't projected on, so their neighbours' counts and shares take in part of that weight.", "These states are calculated without spin–orbit coupling, which would split Se 4p and Ta 5d.", "The remaining notes are on the crystal's structure and ground state.", "Without a U, r²SCAN can turn an insulating sulfide or selenide with moments into a metal, as r²SCAN did GaV₄S₈ in our tests, though most such metals had no gap in HSE06 either.", "r²SCAN can give a metal moments that are too large, or that the real one lacks, and can choose the wrong order."], "values": {"filled_shells": {"Co 3d": {"electrons_per_atom": 7.7, "centre_eV": -1.93, "lower_mark_eV": -4.0, "upper_mark_eV": -0.5}, "Ta 5d": {"electrons_per_atom": 3.9, "centre_eV": null, "lower_mark_eV": null, "upper_mark_eV": -0.7}, "Se 4p": {"electrons_per_atom": 4.4, "centre_eV": -3.23, "lower_mark_eV": -5.5, "upper_mark_eV": -1.0}}, "states_at_the_fermi_level_per_eV_per_atom": 0.2, "mean_states_per_eV_per_atom_in_ranges_from_the_fermi_level": {"−1.5 to 0 eV": 0.96, "−0.3 to 0 eV": 0.39, "0 to 0.3 eV": 0.13, "0 to 1.5 eV": 0.34}, "shares_at_the_fermi_level_percent": {"Co 3d": 47, "Se 4p": 25, "Ta 5d": 22, "the rest": 5}, "states_at_the_fermi_level_per_eV_per_atom_of_its_element": {"Co 3d": 0.42, "Ta 5d": 0.3, "Se 4p": 0.084}}, "structure": {"cell": {"a": 10.891, "b": 15.095, "c": 3.42}, "sites": [["Co", "2a", 0, 0, 0], ["Co", "4g", 0.1482, 0.27, 0], ["Ta", "4h", 0.1892, 0.8746, 0.5], ["Se", "4g", 0.0132, 0.8446, 0], ["Se", "4g", 0.2143, 1.002, 0], ["Se", "4h", 0.076, 0.3646, 0.5], ["Se", "4h", 0.2276, 0.7087, 0.5]], "relaxed_in": "r²SCAN", "starting_structure": "a guess, made by putting other elements into another crystal's structure, and relaxing or resizing it with learned potentials"}, "ground_state": {"method": "r²SCAN", "program": "our DFT code", "energy_above_hull_meV_per_atom": 49, "magnetic_order": "ferromagnetic"}, "notes_on_the_results": {"notes": ["Part of Ta 5d lies far down, among the s bands, which pull its lower mark down to −9.0 eV, and can pull its centre too, which comes out at −3.09 eV, so neither is given as a value.", "Within 1.5 eV of the Fermi level the density of states, per eV and atom and averaged over about 0.1 eV, is highest (1.30) at −0.85 eV. Within 1.5 eV of the Fermi level it is lowest (0.10) at +0.20 eV."]}, "run_times": {"this_property": ["Our DFT code, r²SCAN single point with density of states (26 atoms, 120 k-points, 570-point k-mesh for the density of states, spin-polarised): 9.7 min on 16 vCPUs (Intel Xeon)."]}}